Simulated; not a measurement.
{"series": "Adsorption of compounds of Ti on hydroxylated monoclinic ZrO₂(-111), with 4.5 bridging OH per nm²", "what_changes": "the ligands", "about": "These values are gathered from the members' own records, and the series may have further members that aren't given here. A pair of members is compared in the methods that have both. The methods disagree on it if two put it in opposite orders, each by more than any stated margin, and it's otherwise too close to tell if one is within that margin. Signs are counted likewise. A percentage is null where the mean size is within the margin. Agreement between methods doesn't show that they're right.", "quantities": [{"quantity": "adsorption energy, in eV", "methods_and_checks": ["Plane-wave PAW DFT, with one adsorbate in a periodic slab's cell. A learned potential proposed the poses, r²SCAN+rVV10 relaxed the best, and the other functionals took its lowest structure, which they relaxed again on metals and left as it was elsewhere, so another form may be lower in them. Each value is for the lowest structure found in which the adsorbate stays whole, counted from the clean slab and the free adsorbate, and is negative for binding. A member that reacted in every start, or in effect in its lowest structure, is missing. Reactions weren't searched for and no barrier was calculated, so a member with no remark on a lower product may be only metastable too. Members can also differ in their cell, as each one's coverage shows, and unlike surfaces in their slab's thickness and in how fully they're ended."], "members": [{"member": "TiF4", "note": "0.8 per nm²; Ti bonded to the surface's O at 1.99 Å, hydrogen-bonded, with 1 Zr–O bond of the slab opened; its class is unchecked against measurements", "r²SCAN+rVV10": -3.12, "rev-vdW-DF2": -2.54, "RPBE-D3": -2.09, "HSE06-D3": -3.23, "ωB97M-V": -3.13}, {"member": "TiCl4", "note": "0.8 per nm²; Ti bonded to the surface's O at 1.94 Å, hydrogen-bonded, with 1 Zr–O bond of the slab opened; its class is unchecked against measurements", "r²SCAN+rVV10": -2.87, "rev-vdW-DF2": -2.38, "RPBE-D3": -2.16, "HSE06-D3": -3.32, "ωB97M-V": -3.04}, {"member": "TiBr4", "note": "0.8 per nm²; Ti bonded to the surface's O at 1.93 Å, hydrogen-bonded, with 1 Zr–O bond of the slab opened; its class is unchecked against measurements", "r²SCAN+rVV10": -2.78, "rev-vdW-DF2": -2.26, "RPBE-D3": -2.17, "HSE06-D3": -3.41, "ωB97M-V": -3.02}, {"member": "TiI4", "note": "0.8 per nm²; Ti bonded to the surface's O at 1.91 Å, hydrogen-bonded, with 2 Zr–O bonds of the slab opened; its class is unchecked against measurements", "r²SCAN+rVV10": -2.62, "rev-vdW-DF2": -2.13, "RPBE-D3": -2.09, "HSE06-D3": -3.55, "ωB97M-V": -3.0}, {"member": "Ti(OMe)4", "note": "0.8 per nm²; Ti bonded to the surface's O at 2.03 Å, hydrogen-bonded, with 1 Zr–O bond of the slab opened; counted from the monomer, though its vapour can be largely dimers; its class is unchecked against measurements", "r²SCAN+rVV10": -3.58, "rev-vdW-DF2": -3.01, "RPBE-D3": -2.74, "HSE06-D3": -3.75, "ωB97M-V": -3.65}, {"member": "Ti(NMe2)4", "note": "0.8 per nm²; Ti bonded to the surface's O at 2.07 Å, hydrogen-bonded, with 1 Ti–N bond much stretched, with 1 Zr–O bond of the slab opened; its class is unchecked against measurements; its own record has a doubt", "r²SCAN+rVV10": -1.87, "rev-vdW-DF2": -1.3, "RPBE-D3": -1.42, "HSE06-D3": -1.98, "ωB97M-V": -1.97}, {"member": "Ti(OiPr)4", "note": "0.6 per nm²; Ti bonded to the surface's O at 2.06 Å, hydrogen-bonded, with 1 Zr–O bond of the slab opened; its class is unchecked against measurements", "r²SCAN+rVV10": -3.2, "rev-vdW-DF2": -2.6, "RPBE-D3": -2.49, "HSE06-D3": -3.46, "ωB97M-V": -3.37}], "agreement": {"margin": 0.05, "all methods": {"on_each_member's_sign": {"agree": 7, "disagree": 0}, "on_each_pair's_order": {"agree": 13, "disagree": 7, "too_close_to_tell": 1}}, "rev-vdW-DF2 against r²SCAN+rVV10": {"on_each_member's_sign": {"agree": 7, "disagree": 0}, "on_each_pair's_order": {"agree": 21, "disagree": 0}, "mean_difference": 0.546, "mean_absolute_difference_as_percent_of_the_mean_size": 19.1, "mean_absolute_difference_in_changes_between_members_as_percent_of_their_mean_size": 8.4}, "RPBE-D3 against r²SCAN+rVV10": {"on_each_member's_sign": {"agree": 7, "disagree": 0}, "on_each_pair's_order": {"agree": 17, "disagree": 2, "too_close_to_tell": 2}, "mean_difference": 0.697, "mean_absolute_difference_as_percent_of_the_mean_size": 24.4, "mean_absolute_difference_in_changes_between_members_as_percent_of_their_mean_size": 37.1}, "HSE06-D3 against r²SCAN+rVV10": {"on_each_member's_sign": {"agree": 7, "disagree": 0}, "on_each_pair's_order": {"agree": 13, "disagree": 7, "too_close_to_tell": 1}, "mean_difference": -0.38, "mean_absolute_difference_as_percent_of_the_mean_size": 13.3, "mean_absolute_difference_in_changes_between_members_as_percent_of_their_mean_size": 57.0}, "ωB97M-V against r²SCAN+rVV10": {"on_each_member's_sign": {"agree": 7, "disagree": 0}, "on_each_pair's_order": {"agree": 18, "disagree": 0, "too_close_to_tell": 3}, "mean_difference": -0.163, "mean_absolute_difference_as_percent_of_the_mean_size": 5.7, "mean_absolute_difference_in_changes_between_members_as_percent_of_their_mean_size": 22.9}}}]}